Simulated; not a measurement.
{"material": "P-4m2 Ga₂AsP(001) [zincblende (100)] on C2/m AlNbO₄(001)", "family": "junctions of semiconductors and insulators", "design": {"substrate": "AlNbO4", "film": "Ga2AsP", "fit": 1}, "method": "One abrupt interface between two stoichiometric slabs in vacuum, at 0 K, with the film strained to the substrate. Indices are on the axes of each space group's standard setting. Each crystal was relaxed beforehand in r²SCAN+rVV10 in VASP. The learned potential PET-MAD ranked its faces and endings, and with D3 chose the arrangement, and but for magnetic metals and some other magnets set the film's thinning and inner displacements and each slab's far face, which DFT holds as they are. r²SCAN+rVV10 in our DFT code (PAW, 480 eV, dipole correction) relaxed up to 6 Å on each side of the interface, and the same atoms of each slab alone, for up to three pairs of endings. The values are those of the pair with the highest work of separation less the cost of its two cuts, which is the potential's less what the bare slabs gain in DFT. Band edges are those of the unstrained bulk crystals in HSE06, plus any spin–orbit shift from r²SCAN in VASP, lined up by the atoms' potentials in each slab's middle, and followed to the interface along any field there.", "check_against_measurements": {"summary": "The valence offsets were compared with published measurements on 103 pairs, whatever face was measured, and the conduction offsets on 40, many of them derived from measured gaps. They were 0.91 and 0.93 eV off (root mean square). Half of the valence offsets were within 0.38 eV, but 19 missed by over 1 eV, and the worst by 3.9 eV. Sorted afterwards, those with a face that is said to be made neutral by a partly filled plane, or with a warning of a field, did no better than predicting no change, and those with a gap of over 6 eV were about 1.2 eV off. The work and the dipole are unchecked. About a fifth of the library was added after this comparison: most of its magnets, ordered alloys and semimetals, every crystal of over 24 atoms, and those with Pr, Nd or a noble gas.", "properties": {"valence offset": {"bar": "missed, with a mean error in a change of 0.92 eV, against a bar of 0.35 and 1.76 for predicting no change", "least_change_taken_as_resolved": "0.95 eV"}, "conduction offset": {"bar": "missed, with a mean error in a change of 0.70 eV, against a bar of 0.35 and 1.42 for predicting no change", "least_change_taken_as_resolved": "0.95 eV"}}}, "warnings": ["Under this face, Ga₂AsP's ordered cell has planes with unlike shares of As and P, where a random alloy's are alike. So its bare levels and the values belong to this ordering and ending, and needn't be the alloy's.", "Ga₂AsP is a small ordered cell, which stands for a crystal whose mixed atoms are usually disordered. Its gap and band edges may differ from a random one's by a few tenths of an eV.", "Nothing tests how far the two crystals would react in time, or whether this interface could be grown. Other faces, endings or oxygen contents can give very different values."], "caution": "Some of these results are doubtful; see the notes after them.", "substrate": {"formula": "AlNbO4", "space_group": "C2/m", "lattice_lengths_A": [12.107, 3.755, 6.469], "face": "(001)", "cells_in_the_ending": 1, "outer_planes_before_relaxing": "AlO₂, NbO at 0.5 Å, O at 2.1 Å, O at 2.4 Å", "on_the_relaxed_bare_face": "each element's outermost atom lies at a depth of 0.0 Å for O, 0.4 Å for Al and 0.6 Å for Nb", "hse06_gap_eV": 5.12, "r2scan_rvv10_gap_without_spin_orbit_coupling_eV": 4.04, "spin_orbit_coupling_included": true, "bare_ionisation_energy_eV": 8.36, "bare_electron_affinity_eV": 3.25}, "film": {"formula": "Ga2AsP", "space_group": "P-4m2", "lattice_lengths_A": [3.912, 3.912, 5.561], "face": "(001)", "cells_in_the_ending": 2, "outer_planes_before_relaxing": "Ga, P₂ at 1.3 Å, Ga₂ at 2.7 Å", "on_the_relaxed_bare_face": "each element's outermost atom lies at a depth of 0.0 Å for Ga, 0.2 Å for P and 3.1 Å for As", "note": "The lattice lengths are the unstrained crystal's, and the bare levels the strained film's.", "hse06_gap_eV": 1.76, "r2scan_rvv10_gap_without_spin_orbit_coupling_eV": 1.45, "spin_orbit_coupling_included": true, "bare_ionisation_energy_eV": 5.04, "bare_electron_affinity_eV": 3.28}, "fit": "6 cells of Ga₂AsP(001) on 4 of AlNbO₄(001), with [100] along [010], in 90.9 Å² and 240 atoms; the film is strained by +3.2% and −4.0% in the plane and +0.5% along its normal", "values": {"valence_offset_eV": 4.1, "conduction_offset_eV": 0.74, "work_of_separation_J_per_m2": 0.56, "shortest_distance_across_A": 1.98, "interface_dipole_eV": 0.78, "alignment": "staggered (type II), with the lower conduction edge in AlNbO₄ and the higher valence edge in Ga₂AsP"}, "standard_errors": {"work_of_separation_J_per_m2": 0.02, "valence_offset_eV": 0.06, "conduction_offset_eV": 0.06, "interface_dipole_eV": 0.02, "shortest_distance_across_A": 0.02}, "definitions": {"valence_offset_eV": "The film's valence edge less the substrate's.", "conduction_offset_eV": "The film's conduction edge less the substrate's.", "work_of_separation_J_per_m2": "The energy to part the interface into two relaxed slabs, with the film still strained.", "shortest_distance_across_A": "The shortest distance between an atom of the substrate and one of the film.", "interface_dipole_eV": "How far joining raises the film's levels against the substrate's, from where a common vacuum level puts them.", "standard_errors": "Rough allowances for tied endings, a field in a slab, charge in r²SCAN's bands or a semimetal's gap on the k-mesh. They aren't statistical, and leave out the method's own error."}, "search": ["the learned potential PET-MAD, with D3's dispersion, relaxed 32 placings of 2 pairs of endings, and has a work of separation of 0.58 J/m² for this one", "AlNbO₄ ends, before relaxing and in one cell of its face, in AlO₂, NbO at 0.5 Å, O at 2.1 Å, O at 2.4 Å", "Ga₂AsP(001) is made neutral by a partly filled outer plane, and ends, before relaxing and in 2 cells of its face, in Ga, P₂ at 1.3 Å, Ga₂ at 2.7 Å", "Ga₂AsP's indices are on its ordered cell's axes, and its (001) is the (100) face of its parent zincblende"], "other_endings": ["in the same DFT with Ga₂AsP ending in Ga, As₂ at 1.4 Å, Ga₂ at 2.9 Å, which ranks 0.02 J/m² behind: valence offset +4.22 eV, conduction offset +0.86 eV, dipole +0.74 eV and work of separation 0.51 J/m², with a bare ionisation energy of 4.88 eV for Ga₂AsP and Ga–O nearest across (its joined cell's furthest atom, of Ga, moved 1.25 Å; less sure, for a field in a slab and a rearranged joined cell)", "another pair of endings ties with the first, in this ranking or in the potential's alone, so its values could have come first"], "bonding": "shortest distance across 1.98 Å (Ga–O, the film's atom first); contacts within 1.17 times their covalent radii and 0.7 Å of both atoms' shortest: Ga–O 2.2 per nm² at 1.98–2.06 Å", "structure": {"cell_A": [[7.51, 0.0, 0.0], [-3.755, 12.107, 0.0], [0.0, 0.0, 53.76]], "symbols": "O O Al O Nb O O Nb O Al O O O O Al O Nb O O Nb O Al O O O O Al O Nb O O Nb O Al O O O O Al O Nb O O Nb O Al O O O O Al O Nb O O Nb O Al O O O O Al O Nb O O Nb O Al O O O O Al O Nb O O Nb O Al O O O O Al O Nb O O Nb O Al O O O O Al O Nb O O Nb O Al O O O O Al O Nb O O Nb O Al O O O O Al O Nb O O Nb O Al O O O O Al O Nb O O Nb O Al O O Ga As As Ga Ga P P Ga Ga As As Ga Ga P P Ga Ga As As Ga Ga P P Ga Ga As As Ga Ga P P Ga Ga As As Ga Ga P P Ga Ga As As Ga Ga P P Ga Ga As As Ga Ga P P Ga Ga As As Ga Ga P P Ga Ga As As Ga Ga P P Ga Ga As As Ga Ga P P Ga Ga As As Ga Ga P P Ga Ga As As Ga Ga P P Ga", "substrate_atoms": 144, "positions_from_the_learned_potential_A": [[1.88, 2.04, 7.22], [0.0, 4.27, 7.35], [1.88, 3.84, 7.6], [1.88, 5.83, 7.47], [1.88, 0.3, 7.86], [1.88, 3.74, 9.39], [1.88, 0.44, 9.65], [1.87, 3.88, 11.17], [-0.0, 4.41, 11.37], [1.88, 0.29, 11.5], [1.88, 6.0, 11.73], [1.88, 2.11, 11.76], [1.88, 4.05, 13.45], [1.88, 0.17, 13.48], [1.88, 5.88, 13.7], [-0.0, 1.76, 13.86], [1.88, 2.28, 14.07], [1.88, 5.72, 15.52], [1.88, 2.42, 15.86], [1.88, 5.86, 17.31], [1.88, 0.33, 17.52], [1.88, 2.27, 17.68], [0.0, 1.92, 17.89], [1.88, 4.1, 17.93], [1.87, 6.04, 19.67], [1.87, 2.15, 19.65], [0.0, 1.81, 19.82], [0.0, 3.75, 20.08], [1.89, 4.27, 20.24], [-0.0, 1.61, 21.69], [2.0, 4.34, 22.04], [0.0, 1.83, 23.43], [1.88, 2.28, 23.86], [1.81, 4.3, 23.85], [0.0, 3.84, 23.83], [0.0, 0.05, 24.25], [-0.0, 8.1, 7.22], [-1.88, 10.33, 7.35], [0.0, 9.89, 7.6], [0.0, 11.88, 7.47], [-0.0, 6.36, 7.86], [-0.0, 9.79, 9.39], [-0.0, 6.49, 9.65], [-0.0, 9.94, 11.17], [-1.88, 10.46, 11.37], [-0.0, 6.34, 11.5], [0.0, 12.05, 11.73], [-0.0, 8.17, 11.76], [-0.0, 10.1, 13.45], [-0.0, 6.23, 13.48], [0.0, 11.93, 13.7], [-1.88, 7.81, 13.86], [-0.0, 8.34, 14.07], [0.0, 11.77, 15.52], [-0.0, 8.48, 15.86], [0.0, 11.92, 17.31], [-0.0, 6.39, 17.52], [-0.0, 8.32, 17.68], [-1.88, 7.97, 17.89], [-0.0, 10.15, 17.93], [-0.0, 12.09, 19.63], [-0.0, 8.2, 19.65], [-1.87, 7.86, 19.88], [-1.88, 9.8, 20.0], [-0.0, 10.31, 20.18], [-1.79, 7.76, 21.77], [-0.0, 10.35, 21.96], [-1.89, 7.87, 23.55], [0.0, 8.41, 24.16], [0.0, 10.36, 23.73], [-1.88, 9.98, 23.94], [-1.83, 6.1, 24.1], [5.63, 2.04, 7.22], [3.76, 4.27, 7.35], [5.63, 3.84, 7.6], [5.63, 5.83, 7.47], [5.63, 0.3, 7.86], [5.63, 3.74, 9.39], [5.63, 0.44, 9.65], [5.63, 3.88, 11.17], [3.75, 4.41, 11.37], [5.63, 0.29, 11.5], [5.63, 6.0, 11.73], [5.63, 2.11, 11.76], [5.63, 4.05, 13.45], [5.63, 0.17, 13.48], [5.63, 5.88, 13.7], [3.75, 1.76, 13.86], [5.63, 2.28, 14.07], [5.63, 5.72, 15.52], [5.63, 2.42, 15.86], [5.63, 5.86, 17.31], [5.63, 0.33, 17.52], [5.63, 2.27, 17.68], [3.75, 1.92, 17.89], [5.63, 4.1, 17.93], [5.63, 6.04, 19.67], [5.64, 2.16, 19.65], [3.76, 1.81, 19.82], [3.76, 3.75, 19.97], [5.62, 4.27, 20.24], [3.76, 1.69, 21.68], [5.51, 4.34, 22.04], [3.76, 1.76, 23.45], [5.63, 2.28, 23.86], [5.7, 4.3, 23.85], [3.76, 3.91, 24.23], [3.76, 0.03, 23.99], [3.75, 8.1, 7.22], [1.88, 10.33, 7.35], [3.76, 9.89, 7.6], [3.76, 11.88, 7.47], [3.75, 6.36, 7.86], [3.75, 9.79, 9.39], [3.75, 6.49, 9.65], [3.75, 9.94, 11.17], [1.88, 10.46, 11.37], [3.75, 6.34, 11.5], [3.76, 12.05, 11.73], [3.75, 8.17, 11.76], [3.75, 10.1, 13.45], [3.75, 6.23, 13.48], [3.75, 11.93, 13.7], [1.88, 7.81, 13.86], [3.75, 8.34, 14.07], [3.75, 11.77, 15.52], [3.75, 8.48, 15.86], [3.75, 11.92, 17.31], [3.75, 6.39, 17.52], [3.75, 8.32, 17.68], [1.88, 7.97, 17.89], [3.75, 10.15, 17.93], [3.75, 12.1, 19.59], [3.76, 8.2, 19.68], [1.87, 7.86, 19.88], [1.88, 9.8, 20.0], [3.75, 10.33, 20.16], [1.79, 7.76, 21.77], [3.76, 10.59, 21.94], [1.89, 7.87, 23.55], [3.76, 8.4, 23.74], [3.75, 10.34, 23.67], [1.89, 9.98, 23.95], [1.84, 6.1, 24.11], [3.76, 8.12, 46.54], [0.0, 9.86, 46.48], [3.76, 10.41, 46.49], [-1.88, 10.13, 44.9], [1.88, 10.13, 44.9], [5.63, 0.04, 43.57], [1.89, 0.04, 43.57], [0.01, 0.05, 42.18], [3.76, 8.12, 42.18], [0.0, 10.14, 40.78], [3.76, 10.14, 40.78], [-1.87, 10.13, 39.28], [1.88, 10.13, 39.28], [5.64, 0.04, 37.99], [1.88, 0.04, 37.99], [0.01, 0.05, 36.58], [3.76, 8.12, 36.58], [0.0, 10.14, 35.19], [3.76, 10.14, 35.19], [-1.87, 10.13, 33.69], [1.88, 10.13, 33.69], [5.64, 0.04, 32.39], [1.88, 0.04, 32.39], [0.01, 0.05, 30.99], [3.76, 8.1, 30.98], [0.0, 10.12, 29.62], [3.76, 10.13, 29.63], [-1.88, 10.15, 28.12], [1.89, 10.15, 28.11], [5.37, 0.05, 26.84], [2.15, 0.05, 26.83], [0.0, 0.04, 26.24], [0.0, 4.08, 46.54], [3.76, 5.82, 46.48], [0.0, 6.38, 46.49], [1.88, 6.1, 44.9], [-1.87, 6.1, 44.9], [-1.88, 8.12, 43.57], [1.89, 8.12, 43.57], [0.01, 8.12, 42.18], [0.01, 4.08, 42.18], [3.76, 6.1, 40.78], [0.0, 6.1, 40.78], [1.88, 6.1, 39.28], [-1.87, 6.1, 39.28], [-1.87, 8.12, 37.99], [1.88, 8.12, 37.99], [0.01, 8.12, 36.58], [0.01, 4.08, 36.58], [3.76, 6.1, 35.19], [0.0, 6.1, 35.19], [1.88, 6.1, 33.69], [-1.87, 6.1, 33.69], [-1.87, 8.12, 32.39], [1.88, 8.12, 32.39], [0.01, 8.12, 30.99], [0.01, 4.1, 30.98], [3.76, 6.08, 29.59], [0.0, 6.12, 29.6], [1.88, 6.1, 28.07], [-1.87, 6.1, 28.07], [-2.16, 8.12, 26.76], [2.17, 8.12, 26.75], [0.0, 8.13, 26.3], [3.76, 0.05, 46.54], [0.0, 1.79, 46.48], [3.76, 2.34, 46.49], [5.63, 2.06, 44.9], [1.88, 2.06, 44.9], [1.88, 4.08, 43.57], [5.64, 4.08, 43.57], [3.76, 4.08, 42.18], [3.76, 0.05, 42.18], [0.0, 2.06, 40.78], [3.76, 2.06, 40.78], [5.64, 2.06, 39.28], [1.88, 2.06, 39.28], [1.88, 4.08, 37.99], [5.64, 4.08, 37.99], [3.76, 4.08, 36.58], [3.76, 0.05, 36.58], [0.0, 2.06, 35.19], [3.76, 2.06, 35.19], [5.64, 2.06, 33.69], [1.88, 2.06, 33.69], [1.88, 4.08, 32.39], [5.64, 4.08, 32.39], [3.76, 4.09, 30.99], [3.76, 0.06, 30.97], [0.0, 2.07, 29.63], [3.76, 2.1, 29.61], [5.65, 2.06, 28.11], [1.87, 2.06, 28.1], [1.6, 4.09, 26.75], [5.92, 4.09, 26.74], [3.76, 4.08, 26.18]], "relaxed_positions_A": [[1.88, 2.04, 7.22], [0.0, 4.27, 7.35], [1.88, 3.84, 7.6], [1.88, 5.83, 7.47], [1.88, 0.3, 7.86], [1.88, 3.74, 9.39], [1.88, 0.44, 9.65], [1.87, 3.88, 11.17], [-0.0, 4.41, 11.37], [1.88, 0.29, 11.5], [1.88, 6.0, 11.73], [1.88, 2.11, 11.76], [1.88, 4.05, 13.45], [1.88, 0.17, 13.48], [1.88, 5.88, 13.7], [0.0, 1.76, 13.86], [1.88, 2.28, 14.07], [1.88, 5.72, 15.52], [1.88, 2.42, 15.86], [1.88, 5.86, 17.31], [1.88, 0.33, 17.52], [1.88, 2.27, 17.68], [0.0, 1.92, 17.89], [1.88, 4.1, 17.93], [1.88, 6.03, 19.65], [1.87, 2.15, 19.65], [-0.0, 1.81, 19.84], [0.0, 3.74, 20.08], [1.89, 4.26, 20.25], [0.0, 1.59, 21.68], [1.99, 4.34, 22.04], [0.0, 1.81, 23.44], [1.88, 2.27, 23.86], [1.81, 4.28, 23.88], [0.0, 3.82, 23.82], [0.0, 0.05, 24.24], [-0.0, 8.1, 7.22], [-1.88, 10.33, 7.35], [0.0, 9.89, 7.6], [0.0, 11.88, 7.47], [-0.0, 6.36, 7.86], [-0.0, 9.79, 9.39], [-0.0, 6.49, 9.65], [-0.0, 9.94, 11.17], [-1.88, 10.46, 11.37], [0.0, 6.34, 11.5], [0.0, 12.05, 11.73], [-0.0, 8.17, 11.76], [0.0, 10.1, 13.45], [0.0, 6.23, 13.48], [0.0, 11.93, 13.7], [-1.88, 7.81, 13.86], [0.0, 8.34, 14.07], [0.0, 11.77, 15.52], [0.0, 8.48, 15.86], [0.0, 11.92, 17.31], [0.0, 6.39, 17.52], [0.0, 8.32, 17.68], [-1.88, 7.97, 17.89], [0.0, 10.15, 17.93], [-0.0, 12.09, 19.6], [-0.0, 8.2, 19.65], [-1.87, 7.85, 19.91], [-1.88, 9.79, 20.0], [-0.0, 10.31, 20.18], [-1.81, 7.75, 21.76], [0.0, 10.4, 21.95], [-1.88, 7.86, 23.56], [0.0, 8.42, 24.03], [0.0, 10.34, 23.74], [-1.89, 9.98, 23.94], [-1.84, 6.09, 24.1], [5.63, 2.04, 7.22], [3.76, 4.27, 7.35], [5.63, 3.84, 7.6], [5.63, 5.83, 7.47], [5.63, 0.3, 7.86], [5.63, 3.74, 9.39], [5.63, 0.44, 9.65], [5.63, 3.88, 11.17], [3.75, 4.41, 11.37], [5.63, 0.29, 11.5], [5.63, 6.0, 11.73], [5.63, 2.11, 11.76], [5.63, 4.05, 13.45], [5.63, 0.17, 13.48], [5.63, 5.88, 13.7], [3.75, 1.76, 13.86], [5.63, 2.28, 14.07], [5.63, 5.72, 15.52], [5.63, 2.42, 15.86], [5.63, 5.86, 17.31], [5.63, 0.33, 17.52], [5.63, 2.27, 17.68], [3.75, 1.92, 17.89], [5.63, 4.1, 17.93], [5.63, 6.03, 19.65], [5.64, 2.15, 19.65], [3.75, 1.81, 19.84], [3.76, 3.74, 19.97], [5.62, 4.26, 20.25], [3.76, 1.7, 21.68], [5.52, 4.34, 22.04], [3.76, 1.76, 23.46], [5.63, 2.27, 23.85], [5.71, 4.28, 23.88], [3.76, 3.88, 24.22], [3.76, 0.03, 23.98], [3.75, 8.1, 7.22], [1.88, 10.33, 7.35], [3.76, 9.89, 7.6], [3.76, 11.88, 7.47], [3.75, 6.36, 7.86], [3.75, 9.79, 9.39], [3.75, 6.49, 9.65], [3.75, 9.94, 11.17], [1.88, 10.46, 11.37], [3.75, 6.34, 11.5], [3.76, 12.05, 11.73], [3.75, 8.17, 11.76], [3.75, 10.1, 13.45], [3.75, 6.23, 13.48], [3.75, 11.93, 13.7], [1.88, 7.81, 13.86], [3.75, 8.34, 14.07], [3.75, 11.77, 15.52], [3.75, 8.48, 15.86], [3.75, 11.92, 17.31], [3.75, 6.39, 17.52], [3.75, 8.32, 17.68], [1.88, 7.97, 17.89], [3.75, 10.15, 17.93], [3.75, 12.09, 19.57], [3.75, 8.2, 19.67], [1.87, 7.85, 19.91], [1.88, 9.79, 20.0], [3.75, 10.32, 20.17], [1.81, 7.75, 21.76], [3.75, 10.58, 21.94], [1.88, 7.86, 23.56], [3.76, 8.4, 23.76], [3.76, 10.33, 23.7], [1.89, 9.98, 23.94], [1.84, 6.09, 24.1], [3.75, 8.12, 46.57], [-0.0, 9.86, 46.51], [3.75, 10.41, 46.52], [-1.88, 10.14, 44.93], [1.88, 10.14, 44.93], [5.63, 0.05, 43.6], [1.88, 0.05, 43.6], [0.0, 0.05, 42.2], [3.76, 8.12, 42.2], [0.0, 10.14, 40.81], [3.76, 10.14, 40.81], [-1.88, 10.14, 39.31], [1.88, 10.14, 39.31], [5.63, 0.05, 38.01], [1.88, 0.05, 38.01], [0.0, 0.05, 36.61], [3.76, 8.12, 36.61], [0.0, 10.14, 35.22], [3.76, 10.14, 35.22], [-1.88, 10.14, 33.72], [1.88, 10.14, 33.72], [5.63, 0.05, 32.42], [1.88, 0.05, 32.42], [0.0, 0.06, 31.03], [3.76, 8.1, 31.01], [0.0, 10.11, 29.64], [3.76, 10.14, 29.66], [-1.89, 10.19, 28.15], [1.89, 10.19, 28.15], [5.34, 0.05, 26.81], [2.17, 0.05, 26.81], [0.0, 0.04, 26.29], [-0.0, 4.08, 46.57], [3.75, 5.82, 46.51], [-0.0, 6.38, 46.52], [1.88, 6.1, 44.93], [-1.88, 6.1, 44.93], [-1.88, 8.12, 43.6], [1.88, 8.12, 43.6], [0.0, 8.12, 42.2], [0.0, 4.08, 42.2], [3.76, 6.1, 40.81], [0.0, 6.1, 40.81], [1.88, 6.1, 39.31], [-1.88, 6.1, 39.31], [-1.88, 8.12, 38.01], [1.88, 8.12, 38.01], [0.0, 8.12, 36.61], [0.0, 4.08, 36.61], [3.76, 6.1, 35.22], [0.0, 6.1, 35.22], [1.88, 6.1, 33.72], [-1.88, 6.1, 33.72], [-1.88, 8.12, 32.42], [1.88, 8.12, 32.42], [0.0, 8.11, 31.03], [0.0, 4.09, 31.01], [3.76, 6.07, 29.62], [0.0, 6.12, 29.62], [1.89, 6.08, 28.1], [-1.88, 6.08, 28.1], [-2.19, 8.12, 26.76], [2.19, 8.12, 26.76], [0.0, 8.1, 26.51], [3.75, 0.05, 46.57], [-0.0, 1.79, 46.51], [3.75, 2.34, 46.52], [5.63, 2.06, 44.93], [1.88, 2.06, 44.93], [1.88, 4.08, 43.6], [5.64, 4.08, 43.6], [3.76, 4.08, 42.2], [3.76, 0.05, 42.2], [0.0, 2.07, 40.81], [3.76, 2.07, 40.81], [5.63, 2.06, 39.31], [1.88, 2.06, 39.31], [1.88, 4.08, 38.01], [5.63, 4.08, 38.01], [3.76, 4.08, 36.61], [3.76, 0.05, 36.61], [0.0, 2.07, 35.22], [3.76, 2.07, 35.22], [5.63, 2.06, 33.72], [1.88, 2.06, 33.72], [1.88, 4.08, 32.42], [5.63, 4.08, 32.42], [3.76, 4.08, 31.03], [3.76, 0.06, 31.0], [0.0, 2.07, 29.65], [3.76, 2.1, 29.63], [5.64, 2.04, 28.13], [1.87, 2.04, 28.13], [1.59, 4.08, 26.74], [5.92, 4.08, 26.74], [3.76, 4.07, 26.19]], "largest_force_eV_per_A": 0.035}, "notes_on_the_results": {"known_limit": "Our DFT code often warns that a k-mesh, which is shifted off Γ, lacks the crystal's symmetry. For 107 bulk crystals with that warning, the HSE06 gaps were within 0.1 eV of VASP's. Its effect on the slabs is untested. ", "warnings": ["The slab of Ga₂AsP carries a field, by which its levels are put 0.15 eV higher at the interface than in its middle. The values are less sure for that.", "Ga₂AsP's bare levels, and so the dipole, are those of its partly filled plane, and may be far from a real surface's. So may the line-up, where the crystals hardly bond."]}, "run_times": ["structure search with the learned potential PET-MAD and D3 (240 atoms): 611 s on 16 vCPUs (AMD EPYC).", "r²SCAN+rVV10 potentials and edges of a bulk crystal in our DFT code, 2 runs (4 to 12 atoms): 6 to 7 s each on 16 vCPUs (AMD EPYC, Intel Xeon).", "HSE06 band edges of a bulk crystal in our DFT code, 2 runs (4 to 12 atoms): 6 to 10 s each on 16 vCPUs (AMD EPYC).", "r²SCAN+rVV10 relaxation of a slab in our DFT code, 5 runs (96 to 240 atoms): 102 to 1,804 s each on 16 vCPUs (Intel Xeon).", "r²SCAN+rVV10 single point of a slab in our DFT code, 5 runs (96 to 240 atoms): 130 to 606 s each on 16 vCPUs (Intel Xeon)."]}